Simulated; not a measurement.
{"formula": "YPtZnGe2", "space_group": "I-4m2", "property": "Bader charges", "method": {"name": "r²SCAN, with Bader's analysis of the density", "program": "our DFT code", "known_error": "In our tests on over 100 crystals, our DFT code's and VASP's mean charges of an element differed by 0.01 e in the median, and by about 0.3 e at most, in perchlorates, where our DFT code's match a calculation with all the electrons."}, "notes": ["A Bader charge is not an oxidation state: in a salt it's usually smaller, and in an alloy it also counts how the atoms share the space.", "Our own script averages the atoms' charges, and gives any maximum of the density on a bond between two like atoms of a non-metal or metalloid to those atoms.", "Electrons between the atoms, as in an electride, count as an atom's unless the density has a maximum there.", "The values leave out spin–orbit coupling."], "structure": {"cell": {"a": 4.102, "c": 10.68}, "sites": [["Y", "2a", 0, 0, 0], ["Pt", "2c", 0, 0.5, 0.25], ["Zn", "2d", 0, 0.5, 0.75], ["Ge", "4e", 0, 0, 0.3866]], "relaxed_in": "r²SCAN", "starting_structure": "a guess, made by putting other elements into a known structure and scaling its cell"}, "values": {"mean_charges_e": {"Y": 1.7, "Pt": -1.15, "Zn": 0.36, "Ge": -0.46}, "mean_basin_volumes_Å3": {"Y": 16.0, "Pt": 23.0, "Zn": 13.1, "Ge": 18.9}}, "ground_state": {"method": "r²SCAN", "program": "our DFT code", "energy_above_hull_meV_per_atom": 49, "magnetic_order": "none"}, "run_times": {"this_property": ["Our DFT code, r²SCAN single point with Bader charges (5 atoms, 972 k-points): 20 s on 4 vCPUs (AMD EPYC)."]}}